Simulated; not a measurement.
{"title": "Ordered monolayers of R–COOH (R = undecyl) on bare Ir(111)", "method": "Plane-wave PAW DFT in VASP 6.6.1, at 0 K with no vibrations. rev-vdW-DF2 relaxed the structures, and r²SCAN+rVV10, optB88-vdW and BEEF-vdW are single points on those. The three vdW-DFs use VASP's recommended PAW datasets at 500 eV, and r²SCAN+rVV10 harder ones at 600 eV. The single points have real-space projectors, a dipole correction and on a metal a finer mesh of k-points than the relaxations. Smearing is Gaussian, of 0.15 eV on a metal and otherwise 0.03, and energies are extrapolated to none. At each density, rigid molecules with extended chains were packed from random starts, the learned potential PET-MAD-S with D3 relaxed and varied the best of those, and DFT relaxed the lowest few. The free molecule is the lowest of up to four conformers, with its chain extended.", "known_errors": "This kind of calculation missed our marks against measured monolayers, each of which was compared at its measured density, or else at the one with the lowest energy per molecule. For 33 layers the change of work function was off by 0.5 to 0.6 eV (69 to 87%, by the functional), mostly too negative, which is about as poor as guessing one value. Only 8 of those were measured from a clean face, and there rev-vdW-DF2 was off by 0.4 eV (56%). The tilts of 22 were off by 23° (109%), mostly too large. The thicknesses of 13 were off by 18%, and the densities of 18 by 19%, both mostly too small. The energies are unchecked. A second, harder search of 55 random layers found a packing over 0.1 eV lower for 3 of them, by up to 0.3 eV (16%). It moved their changes of work function, which depend strongly on the packing, by about 0.14 eV (12%) on average, and by up to 1.6 eV. Finer k-points moved 16 layers' energies by at most 0.02 eV (0.3% on average). The layer is a perfect crystal with at most three molecules in its cell, on a flat face. So small a cell can space the heads unevenly, which overstates a layer's crowding. A real layer has disordered chains, domains and pinholes, and may rebuild the face, as thiolates do on Cu, Ag and Au by binding adatoms. The search started from the stated form of the head, with acidic protons free to move, so another form may be lower. No barrier to forming the layer, or to its falling apart, was calculated. The energies leave out the entropy that a gas loses on binding, and any solvent, so they don't by themselves say which density forms. ", "face": {"name": "bare Ir(111)", "made": "The slab was cut from the bulk crystal, with 4 atomic layers. The lowest 2 are held at the bulk's places. It keeps the lattice constants of r²SCAN+rVV10, and was relaxed again in each layer's own cell."}, "molecule": {"formula": "C₁₂H₂₄O₂", "smiles": "OC(=O)CCCCCCCCCCC", "R": "undecyl"}, "equation": "R–COOH → RCOO* + ½ H₂", "notation": "* marks what is on the face, and a negative energy is downhill from the clean face and the gas. A tilt is from the face's normal, and the thickness runs from the clean face's highest atom to each molecule's highest, both other than H, and is averaged over the cell's molecules. The change of work function is that of the vacuum level over the face, against that under the slab.", "layers": [{"molecules_per_nm²": 5.24, "area_per_molecule_Å²": 19.1, "molecules_in_the_cell": 1, "k_points": "10×10", "energy_of_the_equation_per_molecule_eV": {"rev-vdW-DF2": -1.57, "r²SCAN+rVV10": -1.71, "optB88-vdW": -2.01}, "energy_per_area_in_rev-vdW-DF2_eV_per_nm²": -8.2, "change_of_work_function_eV": {"rev-vdW-DF2": -2.31, "r²SCAN+rVV10": -2.3, "optB88-vdW": -2.25, "BEEF-vdW": -2.11}, "work_function_of_the_clean_slab_eV": {"rev-vdW-DF2": 5.79, "r²SCAN+rVV10": 5.64, "optB88-vdW": 5.77, "BEEF-vdW": 5.72}, "tilt_of_each_tail_degrees": [14], "thickness_Å": 16.4, "gauche_bonds_within_the_cell's_tails": 0, "each_molecule's_bonds_to_the_face_Å": ["O–Ir 2.10, O–Ir 2.13"], "packings_relaxed_with_the_potential": 58, "DFT's_other_packings_above_it_eV_per_molecule": [0.01, 0.05]}, {"molecules_per_nm²": 4.49, "area_per_molecule_Å²": 22.3, "molecules_in_the_cell": 2, "k_points": "5×9", "energy_of_the_equation_per_molecule_eV": {"rev-vdW-DF2": -1.68, "r²SCAN+rVV10": -1.87, "optB88-vdW": -2.11}, "energy_per_area_in_rev-vdW-DF2_eV_per_nm²": -7.5, "change_of_work_function_eV": {"rev-vdW-DF2": -2.03, "r²SCAN+rVV10": -2.02, "optB88-vdW": -1.96, "BEEF-vdW": -1.85}, "work_function_of_the_clean_slab_eV": {"rev-vdW-DF2": 5.78, "r²SCAN+rVV10": 5.64, "optB88-vdW": 5.77, "BEEF-vdW": 5.72}, "tilt_of_each_tail_degrees": [39, 40], "thickness_Å": 13.8, "gauche_bonds_within_the_cell's_tails": 0, "each_molecule's_bonds_to_the_face_Å": ["O–Ir 2.11, O–Ir 2.11", "O–Ir 2.10, O–Ir 2.11"], "packings_relaxed_with_the_potential": 80, "DFT's_other_packings_above_it_eV_per_molecule": [0.09, 0.16]}, {"molecules_per_nm²": 3.93, "area_per_molecule_Å²": 25.5, "molecules_in_the_cell": 1, "k_points": "8×9", "energy_of_the_equation_per_molecule_eV": {"rev-vdW-DF2": -1.62, "r²SCAN+rVV10": -1.79, "optB88-vdW": -2.04}, "energy_per_area_in_rev-vdW-DF2_eV_per_nm²": -6.4, "change_of_work_function_eV": {"rev-vdW-DF2": -1.89, "r²SCAN+rVV10": -1.89, "optB88-vdW": -1.84, "BEEF-vdW": -1.73}, "work_function_of_the_clean_slab_eV": {"rev-vdW-DF2": 5.78, "r²SCAN+rVV10": 5.63, "optB88-vdW": 5.77, "BEEF-vdW": 5.71}, "tilt_of_each_tail_degrees": [48], "thickness_Å": 12.7, "gauche_bonds_within_the_cell's_tails": 0, "each_molecule's_bonds_to_the_face_Å": ["O–Ir 2.11, O–Ir 2.12"], "packings_relaxed_with_the_potential": 75, "DFT's_other_packings_above_it_eV_per_molecule": [0.0, 0.05]}], "between_the_densities": {"molecules_per_nm²_with_the_lowest_energy_per_molecule": {"rev-vdW-DF2": 4.49, "r²SCAN+rVV10": 4.49, "optB88-vdW": 4.49, "BEEF-vdW": 5.24}, "one_density_is_within_0.05_eV_of_the_lowest_in_every_method": true, "energy_of_each_added_molecule_eV": {"from 3.93 to 4.49 per nm²": {"rev-vdW-DF2": -2.1, "r²SCAN+rVV10": -2.4, "optB88-vdW": -2.6, "BEEF-vdW": -1.6}, "from 4.49 to 5.24 per nm²": {"rev-vdW-DF2": -1.0, "r²SCAN+rVV10": -0.7, "optB88-vdW": -1.4, "BEEF-vdW": -1.4}}, "note": "An added molecule's energy is a small difference between two layers, which magnifies their errors several times."}, "structure_of_one_layer": {"molecules_per_nm²": 4.49, "cell_Å": [[-9.488, -2.348, 0.0], [0.0, -4.695, 0.0], [0.0, 0.0, 42.0]], "atoms_Å": ["Ir -2.71 -3.13 1.00 held", "Ir -1.36 -3.91 3.21 held", "Ir -0.02 -4.71 5.42", "Ir -8.13 -3.14 7.59", "Ir 0.00 -3.13 1.00 held", "Ir -8.13 -6.26 3.21 held", "Ir -6.76 -2.36 5.42", "Ir -5.46 -3.13 7.67", "Ir -1.36 -0.78 1.00 held", "Ir 0.00 -1.57 3.21 held", "Ir -8.13 -4.69 5.39", "Ir -6.83 -5.49 7.58", "Ir -6.78 -5.48 1.00 held", "Ir -5.42 -1.57 3.21 held", "Ir -4.06 -2.34 5.49", "Ir -2.68 -3.10 7.66", "Ir -8.13 -3.13 1.00 held", "Ir -6.78 -3.91 3.21 held", "Ir -5.41 -4.70 5.43", "Ir -4.10 -5.45 7.66", "Ir -5.42 -3.13 1.00 held", "Ir -4.07 -3.91 3.21 held", "Ir -2.71 -4.69 5.49", "Ir -1.32 -0.78 7.66", "Ir -4.07 -5.48 1.00 held", "Ir -2.71 -1.57 3.21 held", "Ir -1.36 -2.35 5.43", "Ir 0.05 -3.14 7.58", "O -4.32 -5.35 9.76", "C -5.10 -4.50 10.29", "O -5.51 -3.41 9.76", "C -5.75 -4.87 11.61", "C -4.93 -5.72 12.57", "C -3.90 -4.91 13.36", "C -3.29 -5.66 14.54", "C -2.37 -4.79 15.39", "C -1.72 -5.55 16.56", "C -0.83 -4.67 17.43", "C -0.15 -5.43 18.56", "C 0.75 -4.56 19.44", "C 1.44 -5.35 20.56", "C 2.37 -4.49 21.42", "H -6.65 -5.43 11.27", "H -6.12 -3.95 12.09", "H -4.45 -6.54 12.02", "H -5.64 -6.19 13.29", "H -3.11 -4.57 12.67", "H -4.39 -3.99 13.74", "H -4.11 -6.06 15.17", "H -2.73 -6.55 14.18", "H -2.94 -3.93 15.79", "H -1.57 -4.37 14.75", "H -2.52 -6.00 17.19", "H -1.13 -6.40 16.16", "H -0.06 -4.19 16.80", "H -1.43 -3.84 17.85", "H 0.45 -6.26 18.14", "H -0.92 -5.91 19.20", "H 0.15 -3.74 19.89", "H 1.52 -4.07 18.81", "H 2.02 -6.18 20.11", "H 0.67 -5.82 21.20", "H 1.81 -3.68 21.91", "H 2.86 -5.08 22.20", "H 3.15 -4.02 20.81", "O -2.48 -2.97 9.74", "C -1.72 -2.10 10.29", "O -1.28 -1.03 9.76", "C -1.23 -2.46 11.67", "C -0.26 -1.49 12.34", "C 0.46 -2.16 13.52", "C 1.36 -1.23 14.32", "C 2.11 -1.97 15.43", "C 3.02 -1.08 16.28", "C 3.72 -1.84 17.41", "C 4.62 -0.96 18.27", "C 5.27 -1.71 19.43", "C 6.20 -0.84 20.28", "C 6.85 -1.61 21.44", "H -0.74 -3.45 11.52", "H -2.10 -2.67 12.31", "H -0.80 -0.60 12.69", "H 0.49 -1.14 11.60", "H -0.29 -2.61 14.20", "H 1.06 -3.01 13.13", "H 2.09 -0.74 13.65", "H 0.75 -0.42 14.77", "H 2.72 -2.78 14.99", "H 1.38 -2.47 16.10", "H 3.78 -0.60 15.63", "H 2.42 -0.25 16.71", "H 2.95 -2.32 18.05", "H 4.31 -2.67 16.98", "H 4.03 -0.11 18.67", "H 5.41 -0.51 17.64", "H 5.84 -2.58 19.04", "H 4.48 -2.14 20.08", "H 5.63 0.02 20.68", "H 6.98 -0.41 19.63", "H 7.45 -2.46 21.06", "H 7.52 -0.96 22.03", "H 6.09 -2.01 22.12"]}, "run_times": ["rev-vdW-DF2 relaxation of a molecule in VASP, with the learned potential PET-MAD-S choosing the steps, 2 runs (38 atoms): 547 to 549 s each on 32 vCPUs (AMD EPYC).", "single points of a molecule in VASP, in rev-vdW-DF2, optB88-vdW, BEEF-vdW (38 atoms): 533 s on 32 vCPUs (AMD EPYC).", "single points of a molecule in VASP, in r²SCAN+rVV10 (38 atoms): 637 s on 32 vCPUs (AMD EPYC).", "rev-vdW-DF2 relaxation of a molecule in VASP, with the learned potential PET-MAD-S choosing the steps (2 atoms): 160 s on 8 vCPUs (AMD EPYC).", "single points of a molecule in VASP, in rev-vdW-DF2, optB88-vdW, BEEF-vdW (2 atoms): 206 s on 8 vCPUs (AMD EPYC).", "single points of a molecule in VASP, in r²SCAN+rVV10 (2 atoms): 183 s on 8 vCPUs (AMD EPYC).", "search over packings with the learned potential PET-MAD-S and D3, 2 runs (49 to 53 atoms): 187 to 239 s each on 16 vCPUs (Intel Xeon).", "rev-vdW-DF2 relaxation in VASP, with the learned potential PET-MAD-S choosing the steps, 11 runs (12 to 49 atoms): 524 to 2,891 s each on 16 vCPUs (AMD EPYC, Intel Xeon).", "single points in VASP, in rev-vdW-DF2, optB88-vdW, BEEF-vdW, 6 runs (12 to 49 atoms): 1,481 to 3,554 s each on 16 vCPUs (AMD EPYC, Intel Xeon).", "single points in VASP, in r²SCAN+rVV10, 6 runs (12 to 102 atoms): 1,293 to 7,771 s each on 32 vCPUs (AMD EPYC, Intel Xeon).", "single points in VASP, in rev-vdW-DF2, with spin (49 atoms): 830 s on 16 vCPUs (AMD EPYC).", "search over packings with the learned potential PET-MAD-S and D3 (102 atoms): 690 s on 32 vCPUs (AMD EPYC).", "rev-vdW-DF2 relaxation in VASP, with the learned potential PET-MAD-S choosing the steps, 6 runs (53 to 102 atoms): 871 to 3,365 s each on 32 vCPUs (AMD EPYC, Intel Xeon).", "single points in VASP, in rev-vdW-DF2, optB88-vdW, BEEF-vdW, 4 runs (53 to 102 atoms): 1,631 to 7,651 s each on 32 vCPUs (AMD EPYC).", "single points in VASP, in rev-vdW-DF2, with spin, 2 runs (53 to 102 atoms): 494 to 1,551 s each on 32 vCPUs (AMD EPYC)."]}